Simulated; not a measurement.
{"material": "amorphous As₄₉Ge₈Se₄₃", "family": "chalcogenide glasses", "design": {"Ge": 8, "As": 49, "Sb": 0, "Si": 0, "Ga": 0, "chalcogens": {"Se": 100}}, "nominal_atomic_percent": {"As": 49, "Ge": 8, "Se": 43.0}, "method": "One small cell of this glass, which a learned potential quenched from the melt. r²SCAN-D3 in the DFT code relaxed the atoms without spin, in a cell whose volume the potential had set, and HSE06 was run on the result. A gap lies between a cell's highest filled and lowest empty levels at Γ. The gap without tail states leaves about four orbitals per hundred atoms out of each band. The formation energy is from the elements' crystals, with no correction. The quench is many orders of magnitude faster than any real melt's, and the glass has no hydrogen or pores, so a deposited film may be denser or lighter. This composition may crystallise or unmix when it is really melted. In tests r²SCAN-D3 lowered the potential's resting cells by 20 to 75 meV/atom, so the potential's structures are approximate.", "check_against_measurements": "None of these values has been checked against measurements.", "atoms_in_the_cell": {"As": 40, "Ge": 7, "Se": 35}, "shows_crystalline_order": false, "formation_energy_ev_per_atom": -0.022, "r2scan_gap_ev": 1.294, "r2scan_gap_without_tail_states_ev": 1.662, "hse06_gap_ev": 1.749, "hse06_gap_without_tail_states_ev": 2.116, "relaxation": {"converged": true, "steps": 32, "energy_change_ev": -2.258, "largest_force_left_ev_per_angstrom": 0.044}, "structure_from_the_learned_potential": {"cubic_cell_side_angstrom": 13.436, "positions_angstrom": {"As": [[9.783, 2.286, 7.545], [2.238, 7.109, 13.011], [9.771, 7.3, 10.919], [2.852, 4.697, 13.27], [13.07, 11.744, 5.72], [9.224, 5.725, 4.136], [1.058, 2.553, 1.557], [12.652, 2.752, 13.299], [12.193, 8.691, 13.239], [2.893, 13.418, 5.643], [4.836, 4.971, 11.801], [7.913, 12.536, 8.224], [7.133, 11.52, 12.732], [12.599, 8.105, 3.329], [10.739, 10.984, 6.234], [10.152, 0.081, 8.687], [2.619, 4.906, 3.582], [3.218, 6.625, 9.26], [11.482, 1.19, 2.59], [0.431, 0.606, 2.974], [5.145, 1.063, 0.433], [0.552, 2.089, 11.307], [4.287, 7.348, 11.369], [9.843, 4.031, 10.317], [7.855, 7.167, 12.526], [0.7, 9.637, 12.012], [8.773, 8.73, 0.742], [7.75, 1.229, 0.951], [4.255, 12.161, 0.687], [6.568, 9.837, 1.069], [7.058, 0.529, 10.111], [9.163, 12.229, 1.517], [3.86, 11.263, 11.78], [3.434, 4.225, 9.884], [12.981, 0.637, 6.682], [4.138, 1.992, 2.507], [1.395, 4.418, 11.268], [9.451, 10.68, 12.836], [2.613, 1.198, 12.472], [1.152, 1.686, 5.072]], "Ge": [[8.164, 5.203, 0.626], [4.614, 5.911, 6.057], [10.983, 8.758, 5.133], [12.847, 10.348, 9.211], [2.776, 7.377, 3.443], [5.927, 2.001, 7.036], [6.124, 3.346, 3.171]], "Se": [[10.69, 12.491, 3.338], [10.165, 5.406, 1.916], [6.204, 4.002, 5.565], [9.362, 0.68, 10.87], [6.159, 5.378, 1.938], [12.572, 9.976, 1.816], [11.439, 7.096, 6.795], [0.349, 4.333, 3.035], [3.677, 1.407, 7.438], [8.13, 2.084, 3.146], [8.122, 3.129, 12.869], [1.932, 12.781, 0.437], [6.005, 10.536, 10.891], [7.352, 11.309, 2.787], [2.418, 5.054, 5.985], [6.759, 2.714, 9.156], [0.989, 10.983, 7.555], [11.119, 5.492, 11.753], [4.583, 0.112, 3.901], [3.269, 8.364, 1.327], [10.621, 10.066, 8.463], [11.618, 0.628, 0.227], [13.29, 6.659, 0.46], [5.361, 6.685, 8.17], [0.194, 8.282, 10.09], [7.353, 0.268, 6.223], [11.537, 3.475, 8.681], [12.989, 11.644, 11.186], [11.047, 1.556, 5.619], [1.104, 8.611, 4.624], [11.375, 5.377, 5.213], [8.71, 5.903, 9.279], [8.851, 8.112, 4.273], [3.547, 13.362, 10.65], [4.834, 7.766, 4.597]]}}, "structure_relaxed_by_dft": {"cubic_cell_side_angstrom": 13.436, "positions_angstrom": {"As": [[9.69, 2.163, 7.699], [2.063, 7.245, 12.798], [9.452, 7.148, 11.304], [2.918, 4.925, 12.81], [12.909, 11.745, 5.629], [9.398, 5.501, 4.388], [1.394, 2.509, 1.471], [12.968, 2.692, 13.186], [12.149, 8.622, 13.086], [2.87, 0.011, 5.843], [4.794, 5.536, 11.269], [7.893, 12.29, 8.783], [6.926, 11.163, 0.021], [12.384, 8.006, 3.12], [10.561, 10.998, 6.116], [10.118, 13.432, 8.865], [2.958, 5.16, 2.836], [2.996, 6.371, 8.341], [11.724, 1.177, 2.531], [0.657, 0.564, 2.879], [4.974, 1.381, 0.635], [0.655, 2.164, 11.032], [3.954, 7.661, 10.21], [9.506, 3.893, 10.58], [7.697, 7.312, 13.095], [0.586, 9.793, 11.941], [9.107, 8.676, 1.197], [7.485, 1.466, 0.648], [4.197, 12.42, 0.637], [6.846, 9.451, 1.839], [7.025, 0.34, 10.586], [9.1, 12.412, 1.744], [3.909, 11.316, 11.815], [3.498, 4.247, 9.573], [12.969, 0.569, 6.686], [4.197, 1.961, 2.935], [1.374, 4.545, 10.866], [9.393, 10.761, 13.326], [2.932, 1.321, 11.677], [1.109, 1.64, 5.064]], "Ge": [[8.046, 5.337, 1.086], [5.381, 6.533, 5.406], [10.947, 8.739, 5.062], [12.773, 10.273, 9.056], [2.733, 7.625, 3.064], [5.92, 1.672, 7.301], [6.26, 3.122, 3.698]], "Se": [[10.989, 12.42, 3.208], [10.19, 5.151, 2.102], [6.921, 3.399, 5.97], [9.413, 0.485, 11.117], [6.314, 5.398, 2.807], [12.322, 9.958, 1.648], [11.45, 7.239, 6.864], [0.666, 4.407, 2.8], [3.553, 1.784, 7.361], [8.107, 1.849, 2.913], [7.258, 3.663, 13.043], [2.012, 13.267, 13.338], [6.101, 10.355, 11.372], [7.553, 11.274, 3.228], [3.558, 4.881, 5.132], [6.686, 2.446, 9.417], [0.816, 10.725, 7.296], [10.902, 5.337, 11.956], [4.53, 13.349, 4.121], [3.24, 8.596, 0.94], [10.565, 9.951, 8.279], [11.896, 0.579, 0.19], [13.427, 6.692, 0.397], [5.252, 7.151, 8.193], [0.28, 8.344, 10.018], [6.726, 12.926, 6.818], [11.243, 3.496, 8.946], [12.773, 11.662, 10.961], [10.999, 1.587, 5.77], [0.934, 8.475, 4.365], [11.693, 5.54, 5.243], [8.264, 5.807, 9.694], [8.771, 7.833, 4.495], [3.733, 13.041, 10.119], [4.458, 8.529, 4.392]]}}, "run_times": ["a learned potential's quench at 0.5 K/ps in LAMMPS, 4 melts to a run, 4 runs (400 atoms): 4,697 to 4,835 s each on 4 vCPUs (Intel Xeon).", "a learned potential's quench of 6 small cells in LAMMPS (81 atoms): 305 s on 4 vCPUs (AMD EPYC).", "r²SCAN-D3 relaxation, 6 runs (78 to 82 atoms): 130 to 487 s each on 16 vCPUs (AMD EPYC, Intel Xeon).", "r²SCAN-D3 single point, 6 runs (78 to 82 atoms): 12 to 22 s each on 16 vCPUs (AMD EPYC, Intel Xeon).", "HSE06 single point, 6 runs (78 to 82 atoms): 40 to 50 s each on 16 vCPUs (AMD EPYC)."]}